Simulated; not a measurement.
{"series": "Competing phases: perovskite ATiO₃ with 2 Sn for Ti in 8 formula units, with its cations in a quasi-random order, stress-free", "what_changes": "A", "about": "These values are gathered from the members' own records, and the series may have further members that aren't given here. A pair of members is compared in the methods that have both. The methods disagree on it if two put it in opposite orders, each by more than any stated margin, and it's otherwise too close to tell if one is within that margin. Signs are counted likewise. A percentage is null where the mean size is within the margin. Agreement between methods doesn't show that they're right.", "quantities": [{"quantity": "its energy over the compounds into which it could split, in meV per formula unit", "methods_and_checks": ["DFT in VASP at 0 K, in small ordered cells, from structures that the learned potential PET-MAD proposed. Each functional has its own relaxations, but for HSE06, which is on the r²SCAN+rVV10 structures. For such cells it has no check against measurements. A doped cell is one arrangement in one shape of cell, either of which can decide the sign of a change."], "members": [{"member": "Ba", "note": "As the cell repeats, its added Sn atoms form endless rows of sites under 4 Å apart.", "r²SCAN+rVV10": -4.0, "PBEsol": -3.4, "LDA": 0.0, "HSE06": -5.1}, {"member": "Ca", "note": "As the cell repeats, its added Sn atoms form endless rows of sites under 4 Å apart.", "r²SCAN+rVV10": 33.5, "PBEsol": 34.2, "LDA": 34.7, "HSE06": 33.1}, {"member": "Sr", "note": "As the cell repeats, its added Sn atoms form endless rows of sites under 4 Å apart.", "r²SCAN+rVV10": 28.7, "PBEsol": 30.3, "LDA": 31.3, "HSE06": 33.2}], "agreement": {"margin": 1.5, "all methods": {"on_each_member's_sign": {"agree": 2, "disagree": 0, "too_close_to_tell": 1}, "on_each_pair's_order": {"agree": 2, "disagree": 0, "too_close_to_tell": 1}}, "PBEsol against r²SCAN+rVV10": {"on_each_member's_sign": {"agree": 3, "disagree": 0}, "on_each_pair's_order": {"agree": 3, "disagree": 0}, "mean_difference": 0.967, "mean_absolute_difference_as_percent_of_the_mean_size": 4.4, "mean_absolute_difference_in_changes_between_members_as_percent_of_their_mean_size": 2.7}, "LDA against r²SCAN+rVV10": {"on_each_member's_sign": {"agree": 2, "disagree": 0, "too_close_to_tell": 1}, "on_each_pair's_order": {"agree": 3, "disagree": 0}, "mean_difference": 2.6, "mean_absolute_difference_as_percent_of_the_mean_size": 11.8, "mean_absolute_difference_in_changes_between_members_as_percent_of_their_mean_size": 7.5}, "HSE06 against r²SCAN+rVV10": {"on_each_member's_sign": {"agree": 3, "disagree": 0}, "on_each_pair's_order": {"agree": 2, "disagree": 0, "too_close_to_tell": 1}, "mean_difference": 1.0, "mean_absolute_difference_as_percent_of_the_mean_size": 9.1, "mean_absolute_difference_in_changes_between_members_as_percent_of_their_mean_size": 14.9}}}]}